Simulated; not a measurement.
{"formula": "LaWGe3", "space_group": "P6_3/mmc", "property": "orbital make-up of the electronic states", "method": {"name": "r²SCAN, with Löwdin's projections of the states", "program": "our DFT code", "known_error": "In our tests on 61 crystals, our DFT code and VASP agreed within 0.05 eV on a centre and 1 point on a share nine times in ten, but another choice of orbitals often changes a share by 10 to 60% of itself, and typically moves a centre by 0.1 eV, or by 0.3 for an early metal's d and 0.7 for a metal's p."}, "notes": ["Our DFT code projects the states on free atoms' orbitals, made orthogonal by Löwdin's method, and our own script averages over energy, so counts and shares are approximate.", "A shell's centre is the mean energy of the middle 80% of its filled states, over all its element's atoms, and its marks are the means around their 10% and 90% points. Its count includes its share of the bonds, so a formally empty shell has one too.", "Energies are from the Fermi level, and states are counted down to −12 eV, or −17 for La 5d, W 5d, Ge 4s and Ge 4p. A shell may have gaps between its marks, so its centre is a mean and needn't be a level. Weight in a distant band can pull a mark far out, and the centre too.", "Densities of states are of both spins, and are converged to about 5%, except beside narrow peaks and in dips. Those at the Fermi level are averaged over about 0.1 eV, so beside a steep edge they take in its tail.", "The rest of the states lies in shells that aren't named, such as most elements' outer s, or in no orbital, as between the atoms. Most metals' empty p shells aren't projected on, so their neighbours' counts and shares take in part of that weight.", "The d shell of La is wide enough to take in part of the neighbours' states, so its weight in the filled states and at the Fermi level can be too high.", "The f shell of La is empty in the free atom, so its count is mixed in from other states, and its weight in the filled states and at the Fermi level depends much on the projection.", "These states are calculated without spin–orbit coupling, which would split W 5d."], "structure": {"cell": {"a": 6.301, "c": 5.763}, "sites": [["La", "2c", "1/3", "2/3", 0.25], ["W", "2a", 0, 0, 0], ["Ge", "6h", 0.8015, 0.603, 0.25]], "relaxed_in": "r²SCAN", "starting_structure": "a guess, made by putting other elements into another crystal's structure, and relaxing or resizing it with learned potentials"}, "values": {"filled_shells": {"La 5d": {"electrons_per_atom": 2.1, "centre_eV": -3.88, "lower_mark_eV": -9.5, "upper_mark_eV": -1.2}, "La 4f": {"electrons_per_atom": 0.3, "centre_eV": -1.65, "lower_mark_eV": -5.4, "upper_mark_eV": -0.2}, "W 5d": {"electrons_per_atom": 5.2, "centre_eV": -2.95, "lower_mark_eV": -6.5, "upper_mark_eV": -0.6}, "Ge 4s": {"electrons_per_atom": 1.3, "centre_eV": -9.35, "lower_mark_eV": -11.7, "upper_mark_eV": -5.7}, "Ge 4p": {"electrons_per_atom": 2.7, "centre_eV": -3.67, "lower_mark_eV": -7.7, "upper_mark_eV": -1.4}}, "states_at_the_fermi_level_per_eV_per_atom": 0.26, "mean_states_per_eV_per_atom_in_ranges_from_the_fermi_level": {"−1.5 to 0 eV": 0.32, "−0.3 to 0 eV": 0.35, "0 to 0.3 eV": 0.27, "0 to 1.5 eV": 0.7}, "shares_at_the_fermi_level_percent": {"W 5d": 44, "Ge 4p": 29, "La 5d": 11, "La 4f": 9, "Ge 4s": 3, "the rest": 4}, "states_at_the_fermi_level_per_eV_per_atom_of_its_element": {"La 5d": 0.14, "La 4f": 0.11, "W 5d": 0.56, "Ge 4s": 0.014, "Ge 4p": 0.13}}, "ground_state": {"method": "r²SCAN", "program": "our DFT code", "energy_above_hull_meV_per_atom": 61, "magnetic_order": "none"}, "notes_on_the_results": {"notes": ["Within 1.5 eV of the Fermi level the density of states, per eV and atom and averaged over about 0.1 eV, is highest (1.26) at +1.30 eV. Within 1.5 eV of the Fermi level it is lowest (0.23) at −1.25 eV."]}, "run_times": {"this_property": ["Our DFT code, r²SCAN single point with density of states (10 atoms, 294 k-points, 12×12×12 k-mesh for the density of states): 16 s on 16 vCPUs (AMD EPYC)."]}}